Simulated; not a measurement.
{"title": "Br dissolved in NiSi₂, between its sites and at its vacancies", "series": ["Br in silicides, at vacancies", "Br in silicides, between the sites", "Light impurities in NiSi₂, at Ni vacancies", "Light impurities in NiSi₂, at Si vacancies", "Light impurities in NiSi₂, between the sites"], "method": "Plane-wave PAW DFT in VASP 6.6.1, in a neutral periodic cell of the ideal crystal, of fixed size, with no spin–orbit coupling. The supercells have no spin, though PBEsol tested the guest's main structures for a moment. The learned potentials PET-MAD-S 1.6 and PET-OMat-S 1.0 proposed structures and shaped the optimiser's steps, and give none of the values. r²SCAN relaxed them with quicker settings: a coarse 2×2×2 k-mesh, a smearing of 0.2 eV, a cutoff of 400 eV, and softer PAW datasets, some with fewer semicore shells. Those also gave the guest's force constants, by central differences with the host held still. Its final energies are single points at 500 eV, with the recommended or harder datasets, on a 4×4×4 mesh in the coarse mesh's density (Harris's energy), extrapolated from a smearing of 0.1 eV to none. For those each structure was given any symmetry that it had within 0.1 Å, and stretched to those datasets' lattice, which was relaxed at 800 eV. r²SCAN+rVV10, PBEsol and RPBE gave single points at those structures on the coarse mesh, stretched to each one's own lattice (for r²SCAN+rVV10 only to first order, by the pressure), and take r²SCAN's correction for the mesh and its force constants. Each relaxed its own gases and elements.", "search": "Each potential relaxed the guest from starts all over the crystal and within 2.8 Å of each vacancy, and shook the lowest forms. Forms with a neighbour of another element in the vacancy, and the guest at that neighbour's site, were also sought. r²SCAN screened the unlike low ones by single points, and relaxed the likeliest. A lower form can be missed, and the guest meets no other defect or guest. Twenty random cases were searched again, harder and from another seed but with the same potentials. They gave no lower interstitial, and one trap that was 0.04 eV lower. ", "definitions": "A solution energy is that of putting one guest atom in the crystal, in the lowest form found, and is positive where that costs energy. It's static unless it has the zero-point energies, of the guest and the gas alone. At a vacancy the guest may take the empty site or lie beside it, and the removed atom joins its own pure element (face-centred cubic Ni; diamond-cubic Si), so those energies are lower in a crystal that is poor in that element, and the sites are not for one equilibrium. A binding energy is that gained when an interstitial guest meets a vacancy that is already there. A solubility is the guests per host atom in equilibrium with 1 bar of each named gas, for an ideal gas and guests that don't meet. Above about −2 it only says how far the guest's activity must fall for the solution to be dilute, and any compound that the guest forms with the host would cap it. Values at a temperature count the guest's own harmonic vibrations and its equivalent places, but not the host's vibrations, expansion, melting or changes of phase, which can be worth a decade or two. A relaxation volume is the defect's swelling of the crystal at a fixed shape: the rise in the cell's pressure times its volume, over the bulk modulus for an even scaling of the perfect crystal. A free crystal's can differ much where the crystal is anisotropic or its atoms shift under pressure, and a small one even in sign. The strain energy is roughly what the even swelling would release, and hasn't been taken off.", "known_errors": "We found no sound measurement for this sort of guest and host, so these values are unchecked. In tests, a still finer mesh moved solution and binding energies by up to 0.07 eV (6%) in eight cases, harder datasets at 600 eV by up to 0.04 eV (1%) in six, and a self-consistent density moved five solution energies by up to 0.03 eV (1%). Seventeen metals' vacancies were within 3% of a second program's. The fine mesh's own correction can be 0.6 eV (20 to 60%), so the other methods, which borrow it, aren't wholly independent. The cell's size wasn't tested. Relaxation volumes come from the coarse mesh, and were up to 12% off for five interstitials, and probably about 20% for copper's vacancy, though one doubtful test gave 50%.", "host": {"name": "NiSi₂", "structure": "fluorite", "space_group": "Fm-3m (225)", "r²SCAN lattice constants, Å": [5.385, 5.385, 5.385], "r²SCAN bulk modulus, under a uniform stretch with no relaxation, GPa": 159, "supercell": "192 sites, about 15 Å or more from their images", "formation energy, eV per atom": {"r²SCAN": -0.35, "r²SCAN+rVV10": -0.36, "PBEsol": -0.45, "RPBE": -0.31}, "r²SCAN mean Bader charges, e": {"Ni": -1.01, "Si": 0.51}}, "forms": {"as an interstitial": {"solution energy, eV": {"from Br₂ gas": {"static": {"r²SCAN": 7.03, "r²SCAN+rVV10": 6.87, "PBEsol": 5.91, "RPBE": 6.12}, "with zero-point energies": {"r²SCAN": 7.05, "r²SCAN+rVV10": 6.89, "PBEsol": 5.93, "RPBE": 6.14}}, "from HBr, leaving H₂": {"static": {"r²SCAN": 7.57, "r²SCAN+rVV10": 7.4, "PBEsol": 6.44, "RPBE": 6.6}, "with zero-point energies": {"r²SCAN": 7.57, "r²SCAN+rVV10": 7.4, "PBEsol": 6.44, "RPBE": 6.6}}}, "agreement": "r²SCAN, r²SCAN+rVV10, PBEsol and RPBE put the static solution energy from Br₂ gas from 5.91 to 7.03 eV, a spread of 16% of r²SCAN's value.", "log₁₀ of the solubility in this form": {"under Br₂": {"100 °C": {"r²SCAN": -98.9, "r²SCAN+rVV10": -96.8, "PBEsol": -83.9, "RPBE": -86.8}, "400 °C": {"r²SCAN": -56.3, "r²SCAN+rVV10": -55.1, "PBEsol": -48.0, "RPBE": -49.7}, "800 °C": {"r²SCAN": -36.5, "r²SCAN+rVV10": -35.8, "PBEsol": -31.3, "RPBE": -32.4}}, "under HBr and H₂": {"100 °C": {"r²SCAN": -106.6, "r²SCAN+rVV10": -104.3, "PBEsol": -91.4, "RPBE": -93.6}, "400 °C": {"r²SCAN": -60.8, "r²SCAN+rVV10": -59.5, "PBEsol": -52.4, "RPBE": -53.7}, "800 °C": {"r²SCAN": -39.4, "r²SCAN+rVV10": -38.7, "PBEsol": -34.2, "RPBE": -35.0}}}, "r²SCAN's lowest form": {"form": "The guest is on a site of Si, 0.68 Å from its centre. An atom of Si (3.0 Å from the guest) stands on a site of Ni. An atom of Ni (3.0 Å from the guest) lies off the sites, or shares one.", "guest's nearest atoms' distances, Å": {"Ni": [2.34, 2.45, 2.45, 3.03], "Si": [2.53, 2.53, 2.68, 3.01]}, "guest's Bader charge, e": -0.49, "guest's Bader volume, Å³": 18.2, "quanta of the guest's vibrations, meV": [16, 19, 24], "relaxation volume, Å³": 31.2, "strain energy of the fixed cell, eV": 0.19, "atoms around the guest (x y z from it, Å)": "Ni -1.07 -1.79 1.07; Ni -1.03 1.16 -1.89; Ni 1.89 1.16 1.03; Si -2.47 -0.34 -0.46; Si 0.46 -0.34 2.47; Si 0.45 2.60 -0.45; Si 1.73 -1.75 -1.73; Ni 1.90 1.40 -1.90; Si 0.32 -3.11 -0.32; Si 0.38 -0.28 -3.15; Si 3.15 -0.28 -0.38; Si -2.33 -0.33 2.33; Si 0.43 2.41 2.30; Si -2.30 2.41 -0.43"}, "other low forms": [{"static energy over that form, eV": {"r²SCAN": 0.07, "r²SCAN+rVV10": 0.08, "PBEsol": 0.14, "RPBE": 0.19}, "in r²SCAN": {"form": "The guest lies 1.5 Å from the nearest site, which is one of Si. Sites with no atom of their own within 0.7 Å: Si (1.5 Å from the guest), Si (1.5 Å from the guest). An atom of Si (2.3 Å from the guest) lies off the sites, or shares one. An atom of Si (2.3 Å from the guest) lies off the sites, or shares one.", "guest's nearest atoms' distances, Å": {"Ni": [2.18, 2.67], "Si": [2.25, 2.25, 2.69, 2.69]}, "guest's Bader charge, e": -0.8, "guest's Bader volume, Å³": 18.2, "quanta of the guest's vibrations, meV": [19, 31, 34], "relaxation volume, Å³": 33.1, "strain energy of the fixed cell, eV": 0.22, "atoms around the guest (x y z from it, Å)": "Ni -1.05 0.00 1.90; Si 1.18 -1.89 -0.30; Si 1.18 1.89 -0.30; Ni 2.28 0.00 -1.39; Si -2.23 1.47 0.33; Si -2.23 -1.47 0.33; Si 0.70 -1.41 -2.59; Si 0.70 1.41 -2.59; Ni -0.76 -2.80 -1.12; Ni -0.76 2.80 -1.12; Si 0.56 1.35 2.96; Si 0.56 -1.35 2.96; Si -2.05 -1.34 -2.42; Si -2.05 1.34 -2.42"}}, {"static energy over that form, eV": {"r²SCAN": 0.06, "r²SCAN+rVV10": 0.06, "PBEsol": 0.06, "RPBE": 0.13}, "in r²SCAN": {"form": "The guest lies 1.17 Å from the nearest site, which is one of Si. Sites with no atom of their own within 0.7 Å: Si (1.2 Å from the guest), Si (1.7 Å from the guest). An atom of Si (2.3 Å from the guest) lies off the sites, or shares one. An atom of Si (2.4 Å from the guest) lies off the sites, or shares one.", "guest's nearest atoms' distances, Å": {"Ni": [2.2, 2.6], "Si": [2.25, 2.42, 2.66]}, "guest's Bader charge, e": -0.7, "guest's Bader volume, Å³": 18.4, "quanta of the guest's vibrations, meV": [17, 27, 33], "relaxation volume, Å³": 31.1, "strain energy of the fixed cell, eV": 0.19, "atoms around the guest (x y z from it, Å)": "Ni -1.15 -0.26 1.85; Si 0.92 -2.05 -0.19; Si 1.35 1.90 -0.62; Ni 2.15 -0.39 -1.41; Si -2.37 1.17 0.30; Si -2.28 -1.72 0.30; Ni -0.93 2.52 -1.16; Si 0.53 1.06 -2.68; Si 0.56 -1.71 -2.60; Si 0.45 1.07 2.96; Ni -0.85 -3.05 -1.13; Si 0.43 -1.63 2.92; Si -2.18 1.04 -2.45; Ni 1.86 2.42 1.61; Si 3.34 0.98 0.22"}}]}, "at the Ni vacancy": {"lone vacancy's formation energy, eV": {"r²SCAN": 2.5, "r²SCAN+rVV10": 2.49, "PBEsol": 2.39, "RPBE": 2.21}, "solution energy, with the making of the vacancy, eV": {"from Br₂ gas": {"static": {"r²SCAN": 6.15, "r²SCAN+rVV10": 6.01, "PBEsol": 5.34, "RPBE": 5.46}, "with zero-point energies": {"r²SCAN": 6.17, "r²SCAN+rVV10": 6.03, "PBEsol": 5.36, "RPBE": 5.48}}, "from HBr, leaving H₂": {"static": {"r²SCAN": 6.69, "r²SCAN+rVV10": 6.54, "PBEsol": 5.87, "RPBE": 5.94}, "with zero-point energies": {"r²SCAN": 6.69, "r²SCAN+rVV10": 6.54, "PBEsol": 5.87, "RPBE": 5.94}}}, "binding energy, eV": {"static": {"r²SCAN": 3.38, "r²SCAN+rVV10": 3.35, "PBEsol": 2.97, "RPBE": 2.87}, "with zero-point energies": {"r²SCAN": 3.38, "r²SCAN+rVV10": 3.35, "PBEsol": 2.97, "RPBE": 2.87}}, "agreement": "r²SCAN, r²SCAN+rVV10, PBEsol and RPBE put the static binding energy from 2.87 to 3.38 eV, a spread of 15% of r²SCAN's value.", "log₁₀ of the vacancies per host atom that would trap half of the guests": {"100 °C": {"r²SCAN": -45.5, "r²SCAN+rVV10": -45.1, "PBEsol": -40.0, "RPBE": -38.7}, "400 °C": {"r²SCAN": -25.1, "r²SCAN+rVV10": -24.9, "PBEsol": -22.1, "RPBE": -21.4}, "800 °C": {"r²SCAN": -15.6, "r²SCAN+rVV10": -15.5, "PBEsol": -13.7, "RPBE": -13.3}}, "in r²SCAN": {"form": "The guest lies 0.7 Å from the nearest site, which is one of Si. An atom of Si (3.0 Å from the guest) stands on a site of Ni.", "guest's nearest atoms' distances, Å": {"Ni": [2.4, 2.4, 2.4], "Si": [2.56, 2.56, 2.56, 2.97]}, "guest's Bader charge, e": -0.48, "guest's Bader volume, Å³": 18.4, "quanta of the guest's vibrations, meV": [17, 21, 21], "relaxation volume, Å³": 24.0, "strain energy of the fixed cell, eV": 0.11, "atoms around the guest (x y z from it, Å)": "Ni -1.86 1.07 1.07; Ni 1.07 -1.86 1.07; Ni 1.07 1.07 -1.86; Si 2.49 -0.43 -0.43; Si -0.43 2.49 -0.43; Si -0.43 -0.43 2.49; Si -1.72 -1.72 -1.72; Si -0.32 -0.32 -3.15; Si -0.32 -3.15 -0.32; Si -3.15 -0.32 -0.32; Si -0.41 2.34 2.34; Si 2.34 -0.41 2.34; Si 2.34 2.34 -0.41"}}, "at the Si vacancy": {"lone vacancy's formation energy, eV": {"r²SCAN+rVV10": 0.32, "PBEsol": 0.8, "RPBE": 0.68}, "solution energy, with the making of the vacancy, eV": {"from Br₂ gas": {"static": {"r²SCAN": 3.52, "r²SCAN+rVV10": 3.39, "PBEsol": 3.09, "RPBE": 3.38}, "with zero-point energies": {"r²SCAN": 3.54, "r²SCAN+rVV10": 3.41, "PBEsol": 3.11, "RPBE": 3.4}}, "from HBr, leaving H₂": {"static": {"r²SCAN": 4.06, "r²SCAN+rVV10": 3.93, "PBEsol": 3.62, "RPBE": 3.86}, "with zero-point energies": {"r²SCAN": 4.06, "r²SCAN+rVV10": 3.93, "PBEsol": 3.62, "RPBE": 3.86}}}, "binding energy, eV": {"static": {"r²SCAN": 3.75, "r²SCAN+rVV10": 3.8, "PBEsol": 3.63, "RPBE": 3.42}, "with zero-point energies": {"r²SCAN": 3.75, "r²SCAN+rVV10": 3.8, "PBEsol": 3.63, "RPBE": 3.42}}, "log₁₀ of the vacancies per host atom that would trap half of the guests": {"100 °C": {"r²SCAN": -50.3, "r²SCAN+rVV10": -50.9, "PBEsol": -48.6, "RPBE": -45.9}, "400 °C": {"r²SCAN": -27.6, "r²SCAN+rVV10": -28.0, "PBEsol": -26.7, "RPBE": -25.3}, "800 °C": {"r²SCAN": -17.1, "r²SCAN+rVV10": -17.3, "PBEsol": -16.5, "RPBE": -15.6}}, "in r²SCAN": {"form": "The guest is on a site of Si, 0.61 Å from its centre.", "guest's nearest atoms' distances, Å": {"Ni": [2.37, 2.37, 2.37, 3.04], "Si": [2.59, 2.59, 2.59]}, "guest's Bader charge, e": -0.45, "guest's Bader volume, Å³": 18.3, "quanta of the guest's vibrations, meV": [15, 22, 22], "relaxation volume, Å³": 13.9, "strain energy of the fixed cell, eV": 0.04, "atoms around the guest (x y z from it, Å)": "Ni -1.08 -1.08 -1.82; Ni -1.08 1.82 1.08; Ni 1.82 -1.08 1.08; Si 0.39 0.39 2.53; Si 0.39 -2.53 -0.39; Si -2.53 0.39 -0.39; Ni 1.76 1.76 -1.76; Si 3.08 0.36 -0.36; Si 0.36 3.08 -0.36; Si 0.36 0.36 -3.08; Si -2.37 -2.37 -0.37; Si -2.37 0.37 2.37; Si 0.37 -2.37 2.37"}}}, "run_times": ["a perfect crystal, relaxed in r²SCAN in VASP, 4 runs (1 to 3 atoms): 63 to 167 s each on 32 vCPUs (AMD EPYC, Intel Xeon).", "a perfect crystal, relaxed in PBEsol in VASP, 3 runs (1 to 3 atoms): 35 to 43 s each on 32 vCPUs (AMD EPYC, Intel Xeon).", "a perfect crystal, relaxed in RPBE in VASP, 3 runs (1 to 3 atoms): 33 to 74 s each on 32 vCPUs (AMD EPYC, Intel Xeon).", "a perfect crystal, relaxed in r²SCAN+rVV10 in VASP, 3 runs (1 to 3 atoms): 77 to 194 s each on 32 vCPUs (AMD EPYC, Intel Xeon).", "a reference gas, relaxed in r²SCAN in VASP, with its vibrations, 3 runs (2 atoms): 171 to 225 s each on 16 vCPUs (AMD EPYC).", "a reference gas, relaxed in PBEsol in VASP, with its vibrations, 3 runs (2 atoms): 78 to 195 s each on 16 vCPUs (AMD EPYC).", "a reference gas, relaxed in RPBE in VASP, with its vibrations, 3 runs (2 atoms): 80 to 177 s each on 16 vCPUs (AMD EPYC).", "a reference gas, relaxed in r²SCAN+rVV10 in VASP, with its vibrations, 3 runs (2 atoms): 389 to 766 s each on 16 vCPUs (AMD EPYC).", "single points in r²SCAN and r²SCAN+rVV10 in VASP, with Bader charges by critic2, and r²SCAN's levels on the fine mesh, 12 runs (191 to 193 atoms): 6,162 to 19,001 s each on 32 vCPUs (AMD EPYC, Intel Xeon).", "a PBEsol single point in VASP, on the coarse mesh, 12 runs (191 to 193 atoms): 1,494 to 6,131 s each on 16 vCPUs (AMD EPYC, Intel Xeon).", "a RPBE single point in VASP, on the coarse mesh, 12 runs (191 to 193 atoms): 2,915 to 7,636 s each on 16 vCPUs (AMD EPYC).", "a search with a learned potential, with no result as it ran out of memory, 5 runs: 45 to 100 s each on 8 vCPUs (AMD EPYC, Intel Xeon).", "a search for forms and paths with the learned potential PET-MAD-S 1.6, which only proposes structures (193 atoms): 2,017 s on 32 vCPUs (AMD EPYC).", "a search for forms and paths with the learned potential PET-OMat-S 1.0, which only proposes structures (193 atoms): 1,544 s on 8 vCPUs (AMD EPYC).", "the choice of the next runs, with any further paths from the learned potential PET-MAD-S 1.6, 11 runs: 3 to 1,036 s each on 4 vCPUs (AMD EPYC, Intel Xeon).", "a r²SCAN single point in VASP, to screen a proposed structure, 77 runs (191 to 193 atoms): 1,693 to 5,225 s each on 16 vCPUs (AMD EPYC, Intel Xeon).", "a r²SCAN relaxation in VASP, with the guest's force constants, 12 runs (192 to 193 atoms): 3,916 to 16,199 s each on 32 vCPUs (AMD EPYC, Intel Xeon).", "a r²SCAN search for a saddle in VASP, with the guest's force constants and a descent to its ends, 7 runs (193 atoms): 3,343 to 24,789 s each on 32 vCPUs (AMD EPYC, Intel Xeon).", "the choice of the next runs, with any further paths from the learned potential PET-MAD-S 1.6, 2 runs: 6 to 8 s each on 16 vCPUs (Intel Xeon 6975P-C).", "PBEsol single points in VASP, with and without spin, 4 runs (192 to 193 atoms): 3,560 to 9,050 s each on 16 vCPUs (AMD EPYC, Intel Xeon).", "a search with a learned potential, with no result as it ran out of memory, 2 runs: 79 to 99 s each on 4 vCPUs (AMD EPYC).", "a search for single sites' forms with the learned potential PET-MAD-S 1.6, which only proposes structures, 2 runs (191 atoms): 343 to 388 s each on 16 vCPUs (Intel Xeon).", "a search for single sites' forms with the learned potential PET-OMat-S 1.0, which only proposes structures, 2 runs (191 atoms): 324 to 372 s each on 4 vCPUs (AMD EPYC).", "a r²SCAN relaxation in VASP, 2 runs (191 atoms): 2,583 to 3,665 s each on 32 vCPUs (AMD EPYC, Intel Xeon).", "a search for the guest's forms at a vacancy with the learned potential PET-MAD-S 1.6, which only proposes structures, 4 runs (192 atoms): 279 to 439 s each on 32 vCPUs (AMD EPYC, Intel Xeon).", "a search for the guest's forms at a vacancy with the learned potential PET-OMat-S 1.0, which only proposes structures, 2 runs (192 atoms): 198 to 213 s each on 8 vCPUs (Intel Xeon)."]}